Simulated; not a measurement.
{"formula": "Ra2GdAg5S6", "space_group": "C2/m", "property": "magnetic ordering temperature, exchange couplings and magnons", "method": {"name": "r²SCAN fit to collinear orders' energies, with a classical Monte Carlo", "program": "The DFT code and UppASD 6.0.2", "known_error": "Our tests had too few crystals with such spins to give its error."}, "notes": ["The couplings are from the energies of collinear orders, with the relaxed crystal held. 10 runs were made, in cells of up to 28 atoms. The k-meshes have 16 to 20 points.", "The Curie–Weiss temperature is much rougher than an ordering temperature, and can have the wrong sign where couplings compete.", "A coupling's neighbours are the number of such pairs that an atom of its first site has, on average.", "With the same couplings, quantum spins S would have mean-field and Curie–Weiss temperatures (S + 1)/S times as large as these classical ones.", "The model leaves out the spins' dipolar energy, which matters where they order at a few kelvin.", "The values leave out spin–orbit coupling.", "The remaining notes are on the crystal's structure and ground state.", "Nearly all the compounds of Ra from which the hull is built are copies of like elements' compounds, so a missing competing phase is likelier than usual.", "The gap in r²SCAN is typically 20 to 30% too narrow, by our tests.", "r²SCAN can choose the wrong magnetic order, or give one to a crystal that really has none."], "caution": "Some of these results are doubtful; see the notes after them.", "values": {"neel_temperature_K": null, "mean_field_temperature_K": 3.4, "curie_weiss_temperature_K": -3.6, "model_keeps_the_order": true, "magnon_bandwidth_meV": 0.26, "fastest_magnon_speed_km_per_s": 0.17, "mean_spins_with_what_they_induce_μB": {"Gd": 7.0}, "chief_couplings": [{"pair": "Gd–Gd", "distance_Å": 4.27, "neighbours": 2, "spins": "opposed", "J_meV": -0.44}, {"pair": "Gd–Gd", "distance_Å": 7.39, "neighbours": 4, "spins": "half opposed", "J_meV": -0.01}]}, "structure": {"cell": {"a": 14.159, "b": 4.266, "c": 11.206, "beta": 94.17}, "sites": [["Ag", "2a", 0, 0, 0], ["Ag", "4i", 0.0219, 0, 0.2528], ["Ag", "4i", 0.3614, 0, 0.0412], ["Ra", "4i", 0.2514, 0, 0.7091], ["Gd", "2d", 0, 0.5, 0.5], ["S", "4i", 0.1244, 0, 0.4524], ["S", "4i", 0.1582, 0, 0.0927], ["S", "4i", 0.4193, 0, 0.2641]], "relaxed_in": "r²SCAN", "starting_structure": "a guess, made by putting other elements into another crystal's structure, with its cell estimated from like compounds, by learned potentials and a fit to DFT's volumes"}, "ground_state": {"method": "r²SCAN", "program": "dft", "energy_above_hull_meV_per_atom": 0, "magnetic_order": "antiferromagnetic"}, "notes_on_the_results": {"notes": ["They are fitted to E = −Σ J e·e over pairs of unit vectors, so a positive J favours parallel spins. There are 3 couplings, out to 11.2 Å, which take in those of longer bonds. Of the couplings, 1 is too small to tell from none, and taken as none. The fit has no separate term for one bond within that reach, at 8.53 Å, so its coupling is either missing or taken in by others. The model lacks a coupling between spins two steps apart along a row of neighbours, at 8.5 Å, which no order in a merely doubled cell can show. The fit misses the energies by 0.01 meV per spin, where those energies span 0.92 meV per spin.", "All of one atom's couplings add up to: Gd +0.89 meV. In such a sum each counts as positive where it favours this order. In the model, parallel spins lie 0.91 meV per spin above this order, with the structure held.", "In the model this order is stable against every small turn, so no spiral, canting or other order lies lower. But the coupling that the model lacks, two steps along a row, can turn such an order into a spiral, and usually lowers the ordering temperature. So a spiral isn't ruled out for the crystal.", "In a classical Monte Carlo (UppASD) it orders at 0.10 K, against 3.4 K in mean field. Its couplings of over a twentieth of the strongest join the spins only into chains. The Monte Carlo's figure then rests on what little holds the order together, and on the shape of the sample that was simulated, so it isn't given as a value. Whether and where the real crystal orders would also depend on quantum fluctuations and on the anisotropy, which is left out.", "The magnons are from linear spin-wave theory without anisotropy. The long waves' speed in the slowest direction couldn't be settled."]}, "run_times": {"this_property": ["r²SCAN single point, 10 runs (28 atoms, spin-polarised): from 67 s (16 k-points) to 2.8 min (20 k-points) on 16 vCPUs (Intel Xeon), summing to 21 min.", "UppASD, classical Heisenberg Monte Carlo temperature scan with the model's ground state and spin waves (2 spins and 6 couplings per cell, supercells of some thousands of spins): 23 s on 16 vCPUs (AMD EPYC).", "Together these used 5.7 vCPU-hours."]}}